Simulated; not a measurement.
{"formula": "La4VOSe6", "space_group": "P6_3mc", "property": "a calculation that gave no result", "of": {"calculation": "the electrons' response", "settings": {"functional": "hse06"}}, "method": {"name": "the electrons' response in HSE06, for the crystal as relaxed in r²SCAN", "program": "dft"}, "notes": ["The remaining notes are on the crystal's structure and ground state.", "r²SCAN can choose the wrong magnetic order, or give one to a crystal that really has none."], "caution": "The crystal's structure or ground state is in some doubt; see the notes after the results.", "structure": {"cell": {"a": 9.794, "c": 7.067}, "sites": [["La", "2b", "1/3", "2/3", 0], ["La", "6c", 0.1992, 0.8008, 0.4525], ["V", "2a", 0, 0, 0.3021], ["O", "2b", "1/3", "2/3", 0.335], ["Se", "6c", 0.1207, 0.8793, 0.0565], ["Se", "6c", 0.4704, 0.5296, 0.739]], "relaxed_in": "r²SCAN", "starting_structure": "a guess, made by putting other elements into another crystal's structure, and relaxing or resizing it with learned potentials"}, "ground_state": {"method": "r²SCAN", "program": "dft", "energy_above_hull_meV_per_atom": 0, "magnetic_order": "antiferromagnetic"}, "notes_on_the_results": {"notes": ["It was stopped before it finished.", "The remaining notes are on the crystal's structure and ground state.", "Without a U, the gap in r²SCAN of a compound with moments on an open d shell can be several times too narrow."]}, "run_times": {"this_calculation": ["HSE06 single point (48 atoms, 4 k-points, spin-polarised): 7.6 min on 16 vCPUs (Intel Xeon).", "HSE06 DFPT permittivity and Born charges with their ground state, unfinished (48 atoms, 4 k-points, spin-polarised): 10 h on 32 vCPUs (Intel Xeon).", "Together these used 322 vCPU-hours."]}}